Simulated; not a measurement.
{"formula": "Ba2AgGe3", "space_group": "Fddd", "property": "Bader charges", "method": {"name": "r²SCAN, with Bader's analysis of the density", "program": "our DFT code", "known_error": "In our tests on over 100 crystals, our DFT code's and VASP's mean charges of an element differed by 0.01 e in the median, and by about 0.3 e at most, in perchlorates, where our DFT code's match a calculation with all the electrons."}, "notes": ["A Bader charge is not an oxidation state: in a salt it's usually smaller, and in an alloy it also counts how the atoms share the space.", "Our own script averages the atoms' charges, and gives any maximum of the density on a bond between two like atoms of a non-metal or metalloid to those atoms.", "Electrons between the atoms, as in an electride, count as an atom's unless the density has a maximum there."], "caution": "The crystal's structure or ground state is in some doubt; see the notes after the results.", "structure": {"origin_choice": 2, "cell": {"a": 8.871, "b": 15.368, "c": 19.764}, "sites": [["Ba", "16g", 0.125, 0.125, 0.001], ["Ba", "16g", 0.125, 0.125, 0.5007], ["Ag", "16f", 0.125, 0.2918, 0.125], ["Ge", "16f", 0.125, 0.4623, 0.125], ["Ge", "32h", 0.1182, 0.2938, 0.8805]], "relaxed_in": "r²SCAN", "starting_structure": "a guess, made by putting other elements into another crystal's structure, and relaxing or resizing it with learned potentials"}, "values": {"mean_charges_e": {"Ba": 1.26, "Ag": -0.42, "Ge": -0.7}, "mean_basin_volumes_Å3": {"Ba": 28.5, "Ag": 26.5, "Ge": 28.3}}, "ground_state": {"method": "r²SCAN", "program": "our DFT code", "energy_above_hull_meV_per_atom": 0, "magnetic_order": "none"}, "notes_on_the_results": {"notes": ["The remaining notes are on the crystal's structure and ground state.", "The ground state's bands, in r²SCAN, touch or overlap only slightly, and that functional can close a real gap."]}, "run_times": {"this_property": ["Our DFT code, r²SCAN single point with Bader charges (24 atoms, 160 k-points): 63 s on 16 vCPUs (Intel Xeon)."]}}